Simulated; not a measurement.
{"film": "amorphous In–Ga–Zn oxide (In:Ga:Zn = 3:1:1)", "defect": "one H in an oxygen vacancy", "series": "Single H atoms in oxygen vacancies in amorphous In–Ga–Zn oxide (In:Ga:Zn = 3:1:1), from site to site", "method": "Plane-wave PAW DFT in our DFT code, at the one k-point (¼, ¼, ¼) and at the film's own fixed lattice. r²SCAN found the structures, with the middle of a smooth cutoff at 330 eV in the searches and then at 540 eV. HSE06, DD-PBE0 and HISS are single points at those structures, at 510 eV. DD-PBE0 has 1/ε∞ = 0.26 of exact exchange, by the film's calculated ε∞, and HISS is a double range-separated hybrid. An even number of electrons was relaxed without spin, and then tested for a lower magnetic state in r²SCAN, but in the hybrids only at saddles with a narrow gap. \"HSE06, relaxed\" is no single point, but has each structure converged again in HSE06. At each charge DFT relaxed starting structures about the site, and for a full shell that stayed there a learned potential proposed more. The lowest form at the site was taken, which needn't be the lowest in the cell. Where hops were searched, it then settled, step by step, into any lower minimum that it reaches with its electrons kept, either over less than 0.2 eV or, if that minimum is no hop away, by a way no higher than its lowest hop. Values are for the settled form unless they say otherwise. Only forms with the H on metal were searched, and a hydroxyl beside trapped electrons may lie lower. Further electrons count as the defect's if a metal within 4.2 Å of the H has a good share of them, so their trap may be a new bond beside it. Some starts at −1 moved metals or an O by 1 to 3 Å to make room for one, and how fast such a form arises is unknown. The learned potential followed up only the first round of those starts, and only where that gave a new or lower form. A hop moves an O or H by over 1.5 Å to another site, or changes what an H is bonded to. It keeps any trapped electrons at every minimum and saddle on its way, and in r²SCAN has a barrier back of at least 0.15 eV. Its barrier is r²SCAN's highest saddle over the start, with no zero-point energy or correction for images. Where it has several, those within 0.1 eV of that one were tested too, and some lower ones, as where its prefactor is large. Its rate adds the waiting time over any of them that lengthens the wait by a quarter or more in some method. An untested one may still be the slowest. A rate is along that one way, and counts no time in any minimum but the start. A hop's end may fall further. A single hop may be undone, so these aren't the activation energies of diffusion. Climbing-image nudged elastic bands (NEBs) ran towards the likeliest neighbouring minima. A saddle was sought at each hump, and any that converged was relaxed down both sides, until saddles, or NEBs with no hump, joined the two ends, or a few rounds had run. The lowest hops found are given, with each sort of end in turn. Rates are from harmonic transition-state theory with quantum modes and no thermal expansion, times Skodje and Truhlar's tunnelling factor for a parabolic barrier. A prefactor is one saddle's rate divided by exp(−barrier/kT), so it includes the zero-point energy, which the barrier leaves out. Every method's rate has r²SCAN's prefactor, in which any other mode within 15 cm⁻¹ of zero counts as 15. The modes are the whole cell's, at the lower cutoff. Structures and charges are r²SCAN's. In, Ga and Zn count as bonded to O within 2.65, 2.35 and 2.5 Å, and to H within 2.45, 2.2 and 2.25. A bond to O is broken or made if it passes that by 0.15 Å on both sides. Coordinates are in Å from the O, the vacant site, the H or the middle of two H.", "film's_making": "The film is modelled by 8 cubic, periodic and stoichiometric cells of 168 atoms, with no surface and no hydrogen of their own. A learned potential cooled each from a melt, at 10 K/ps from 1,900 to 700 K, at no pressure. r²SCAN relaxed the cells to zero pressure, though a cube keeps a shear stress of about 1 GPa, and aged them: it put a vacancy (neutral, and +2) or a proton at each O, or a hydride beside each metal atom, relaxed, undid that and relaxed again, and kept any form that was over 0.04 eV lower with no O–O or metal–metal bond. A wider search can still find lower ones. A sputtered or ALD film isn't made so, and its structure may differ.", "known_errors": "At 34 sites r²SCAN's search was repeated with twice the effort and another seed. Of their 50 lowest barriers, 37 stayed within 0.05 eV. The rest moved by a median of 24%, and three several-fold, mostly as the defect began in another form. At the full cutoff and with opposite finite differences, 12 hops' r²SCAN prefactors moved by 0.08 of a decade (root mean square; 20%), but the harmonic approximation itself wasn't tested. Converged again in cells eight times as large, in r²SCAN at the lower cutoff, 61 barriers moved by 0.10 eV (root mean square; 12% of their mean), and most where the defect rearranges the film widely. Nine more had saddles whose filled level lay over r²SCAN's conduction edge or within 0.3 eV of it, and at least four of those ionised. Even with their electrons kept at the defect, the nine fell by 25% on average (17% in HSE06 at those structures), and two by over 75%. At the same structures, 31 r²SCAN barriers differed in VASP by 0.05 eV (root mean square; 6%). Against the RPA at the same structures, 36 barriers of defects with H were on average 12% lower in r²SCAN, and 7 to 8% in HSE06 and DD-PBE0, while HISS's scattered by 12%. For 24 of bare vacancies, the root mean square difference was 5% in HSE06 and DD-PBE0, 10% in r²SCAN and 14% in HISS.", "lab_check": "We found no measured barrier or rate that is known to be this defect's, so these values are unchecked. Models of films' anneals and transistors' drift that were built on like calculations have missed their tests against measurements.", "cell": {"atoms": "In42 Ga14 Zn14 O98", "side_Å": 13.07, "film's_density_g/cm³": 6.27}, "site": "cell 5, site 107 (In3Zn), an O that was chosen at random, apart from its cell's others", "charges": [{"charge": "+1", "start": {"vacant_O_site_in_the_perfect_film": {"its_metals_(and_how_many_O_each_has)": "Zn at 2.07 Å (4 O), In at 2.12 Å (6 O), In at 2.16 Å (6 O), In at 2.22 Å (5 O)", "Bader_charge_e": -1.29, "electron's_potential_energy_over_the_mean_at_O_eV": -0.2}, "hydrogen_is": "H on metal", "hydrogen": [{"nearest_O_Å": 2.644, "its_metals": "In at 1.92 Å (5 O), In at 2.01 Å (5 O)", "Bader_charge_e": -0.49}]}, "search": "36 relaxations at neighbouring places, 17 NEBs and 24 saddles", "ionising": "It can give electrons to the conduction band, as it becomes a hydroxyl. In r²SCAN the lowest such way found has its top 1.63 eV over the start. That is only an upper bound, and has no rate, since the band lies well over its true edge at this k-point.", "hops": [{"hop": "from H on metal to a hydroxyl", "saddles_on_the_way": 1, "H_moves_Å": [2.92], "film's_change": {"furthest_move": "O by 0.70 Å", "move_over_0.5_Å": "1 O", "bonds_broken": "2 In–O", "bonds_made": "1 In–O"}, "saddle": {"its_unstable_mode_moves_most": "H", "hydrogen": [{"nearest_O_Å": 1.441, "next_O_Å": 2.49, "between_those_O_Å": 2.81, "nearest_O's_metals": "Ga at 1.95 Å (5 O), In at 2.20 Å (5 O), In at 2.36 Å (5 O)", "its_metals": "In at 1.98 Å (4 O)", "Bader_charge_e": 0.04}], "atoms_within_3.5_Å_of_the_moving_H_xyz": "H 0.00 0.00 0.00; O 1.06 -0.96 0.19; In -1.73 0.90 0.36; In 1.25 -0.72 -1.99; O -1.39 -1.43 1.50; Zn 1.48 2.13 0.00; O 0.52 2.10 1.73; In 0.48 -1.54 2.40; O 2.20 1.23 -1.53; Zn -1.22 -2.77 0.13; Ga 2.91 -1.56 0.29; O -0.40 -0.68 -3.26; O -1.88 -2.29 -1.66; In -2.45 -0.38 -2.43", "imaginary_wavenumber_cm⁻¹": 1265}, "end": {"hydrogen_is": "a hydroxyl", "hydrogen": [{"nearest_O_Å": 0.983, "next_O_Å": 2.05, "between_those_O_Å": 3.01, "nearest_O's_metals": "Ga at 1.94 Å (5 O), In at 2.27 Å (5 O), In at 2.48 Å (5 O)", "Bader_charge_e": 0.58}], "trapped_electrons": {"of_the_highest_filled_level": "In with 3 O has 26% (and gains 0.82 e), In with 5 O has 8% (and gains 0.21 e)", "closest_of_those_metals": "In–In at 2.92 Å, against 3.23 in the perfect film"}}, "end_over_the_start_eV": {"r²SCAN": 0.24, "HSE06": 0.21, "DD-PBE0": 0.23, "HISS": 0.43, "HSE06, relaxed": 0.18}, "barrier_eV": {"r²SCAN": 1.45, "HSE06": 1.52, "DD-PBE0": 1.55, "HISS": 1.79, "HSE06, relaxed": 1.5}, "barrier's_range_across_methods": {"eV": 0.34, "percent_of_their_mean": 22}, "repeats": [{"method": "Exact exchange with RPA correlation in our DFT code, on r²SCAN's orbitals, with a screening cutoff of 200 eV and at the same k-point and structures. The program warns of so coarse a mesh, but in one InGaZnO₄ cell a 2×2×2 one moved a level and two barriers by under 0.01 eV (about 1% of a barrier).", "barrier_eV": 1.67}], "zero-point_change_eV": -0.08, "rates": {"100 °C": {"prefactor_THz": 650.0, "log10_of_the_rate_per_second": {"r²SCAN": -4.8, "HSE06": -5.7, "DD-PBE0": -6.1, "HISS": -9.4, "HSE06, relaxed": -5.5}, "range_in_decades": 4.6, "H's_rate_over_D's": 3.8}, "250 °C": {"prefactor_THz": 220.0, "log10_of_the_rate_per_second": {"r²SCAN": 0.4, "HSE06": -0.3, "DD-PBE0": -0.6, "HISS": -2.9, "HSE06, relaxed": -0.1}, "range_in_decades": 3.3, "H's_rate_over_D's": 2.1}, "400 °C": {"prefactor_THz": 150.0, "log10_of_the_rate_per_second": {"r²SCAN": 3.3, "HSE06": 2.8, "DD-PBE0": 2.6, "HISS": 0.8, "HSE06, relaxed": 2.9}, "range_in_decades": 2.5, "H's_rate_over_D's": 1.8}}}, {"hop": "from H on metal to a hydroxyl", "saddles_on_the_way": 1, "H_moves_Å": [2.39], "film's_change": {"furthest_move": "O by 0.48 Å", "bonds_broken": "1 In–O"}, "saddle": {"its_unstable_mode_moves_most": "H", "hydrogen": [{"nearest_O_Å": 1.513, "its_metals": "In at 2.28 Å (5 O), In at 2.43 Å (5 O)", "Bader_charge_e": -0.13}], "atoms_within_3.5_Å_of_the_moving_H_xyz": "H 0.00 0.00 0.00; O 1.49 0.12 -0.22; In -1.51 -0.11 1.71; Zn 1.53 1.00 1.50; Zn -0.52 2.20 -0.82; In 1.28 -1.97 -0.59; In -2.12 -1.31 -1.07; O -0.17 -1.82 -2.12; O 0.63 1.57 -2.24; O 0.50 2.71 0.78; O 0.33 0.23 2.84; O 1.34 -2.32 1.51; O -2.09 1.95 1.55; O -2.11 0.16 -2.72; O -3.35 -0.72 0.61", "imaginary_wavenumber_cm⁻¹": 1337}, "end": {"hydrogen_is": "a hydroxyl", "hydrogen": [{"nearest_O_Å": 0.991, "next_O_Å": 1.64, "between_those_O_Å": 2.56, "nearest_O's_metals": "Zn at 2.00 Å (4 O), In at 2.24 Å (5 O), In at 2.53 Å (5 O)", "Bader_charge_e": 0.6}], "trapped_electrons": {"of_the_highest_filled_level": "In with 5 O has 14% (and gains 0.43 e), In with 5 O has 12% (and gains 0.39 e)", "closest_of_those_metals": "In–In at 3.00 Å, against 3.23 in the perfect film"}}, "end_over_the_start_eV": {"r²SCAN": -0.04, "HSE06": -0.03, "DD-PBE0": 0.03, "HISS": 0.32, "HSE06, relaxed": -0.08}, "barrier_eV": {"r²SCAN": 1.54, "HSE06": 1.63, "DD-PBE0": 1.66, "HISS": 1.96, "HSE06, relaxed": 1.62}, "barrier's_range_across_methods": {"eV": 0.42, "percent_of_their_mean": 25}, "zero-point_change_eV": -0.1, "rates": {"100 °C": {"prefactor_THz": 2400.0, "log10_of_the_rate_per_second": {"r²SCAN": -5.4, "HSE06": -6.6, "DD-PBE0": -7.1, "HISS": -11.1, "HSE06, relaxed": -6.5}, "range_in_decades": 5.7, "H's_rate_over_D's": 4.6}, "250 °C": {"prefactor_THz": 600.0, "log10_of_the_rate_per_second": {"r²SCAN": 0.0, "HSE06": -0.9, "DD-PBE0": -1.2, "HISS": -4.1, "HSE06, relaxed": -0.8}, "range_in_decades": 4.0, "H's_rate_over_D's": 2.3}, "400 °C": {"prefactor_THz": 370.0, "log10_of_the_rate_per_second": {"r²SCAN": 3.1, "HSE06": 2.4, "DD-PBE0": 2.1, "HISS": -0.1, "HSE06, relaxed": 2.5}, "range_in_decades": 3.1, "H's_rate_over_D's": 1.8}}, "notes": ["At the end, in r²SCAN, the highest filled level lies over the conduction edge or within 0.3 eV of it, so in a larger cell the band may take its electrons."]}, {"hop": "H moves among the metals", "saddles_on_the_way": 1, "H_moves_Å": [3.99], "film's_change": {"furthest_move": "O by 0.58 Å", "move_over_0.5_Å": "1 O"}, "saddle": {"its_unstable_mode_moves_most": "H", "hydrogen": [{"nearest_O_Å": 2.214, "its_metals": "In at 1.74 Å (4 O), In at 2.38 Å (5 O), In at 2.41 Å (6 O)", "Bader_charge_e": -0.34}], "atoms_within_3.5_Å_of_the_moving_H_xyz": "H 0.00 0.00 0.00; In -0.05 -1.52 0.84; O -0.73 2.02 -0.52; O 1.35 0.98 1.68; In 1.42 1.89 -0.26; In -1.52 0.26 -1.86; O -1.82 -1.51 -0.59; O 0.40 -0.24 -2.60; O 2.01 -1.78 1.12; Zn 0.25 1.50 3.08; O -0.04 -1.74 3.01; O 3.30 1.07 -0.24", "imaginary_wavenumber_cm⁻¹": 283}, "end": {"hydrogen_is": "H on metal", "hydrogen": [{"nearest_O_Å": 2.363, "its_metals": "In at 1.98 Å (5 O), In at 2.00 Å (5 O)", "Bader_charge_e": -0.45}]}, "end_over_the_start_eV": {"r²SCAN": 1.86, "HSE06": 1.86, "DD-PBE0": 1.87, "HISS": 1.94, "HSE06, relaxed": 1.85}, "barrier_eV": {"r²SCAN": 2.29, "HSE06": 2.23, "DD-PBE0": 2.24, "HISS": 2.26, "HSE06, relaxed": 2.21}, "barrier's_range_across_methods": {"eV": 0.08, "percent_of_their_mean": 4}, "zero-point_change_eV": 0.01, "rates": {"100 °C": {"prefactor_THz": 13.0, "log10_of_the_rate_per_second": {"r²SCAN": -17.8, "HSE06": -17.0, "DD-PBE0": -17.1, "HISS": -17.4, "HSE06, relaxed": -16.7}, "range_in_decades": 1.1, "H's_rate_over_D's": 1.2}, "250 °C": {"prefactor_THz": 16.0, "log10_of_the_rate_per_second": {"r²SCAN": -8.9, "HSE06": -8.3, "DD-PBE0": -8.4, "HISS": -8.5, "HSE06, relaxed": -8.1}, "range_in_decades": 0.8, "H's_rate_over_D's": 1.2}, "400 °C": {"prefactor_THz": 17.0, "log10_of_the_rate_per_second": {"r²SCAN": -3.9, "HSE06": -3.4, "DD-PBE0": -3.5, "HISS": -3.6, "HSE06, relaxed": -3.3}, "range_in_decades": 0.6, "H's_rate_over_D's": 1.2}}}]}], "note_on_the_runs": "A run of rough relaxations has up to four, with the time of all and the steps of the longest.", "run_times": ["rough r²SCAN relaxations of a search, in our DFT code, 9 runs (168 atoms): 346 to 618 s each on 8 vCPUs (AMD EPYC).", "rough r²SCAN bands, with their saddles and descents, in our DFT code, 17 runs (168 atoms): 554 to 2,362 s each on 8 vCPUs (AMD EPYC).", "r²SCAN saddle search and single point, in our DFT code, 4 runs (168 atoms): 309 to 493 s each on 8 vCPUs (AMD EPYC, Intel Xeon).", "single points in HSE06, DD-PBE0, HISS, with the search for lower states, in our DFT code, 6 runs (168 atoms): 40 to 58 s each on one H200.", "HSE06 saddle search and single point, in our DFT code, 3 runs (168 atoms): 31 to 46 s each on one H200.", "r²SCAN relaxation and single point, in our DFT code, 3 runs (168 atoms): 270 to 290 s each on 8 vCPUs (AMD EPYC).", "HSE06 relaxation and single point, in our DFT code, 3 runs (168 atoms): 27 to 31 s each on one H200.", "the whole cell's rough r²SCAN force constants, by finite differences, in our DFT code, 4 runs (168 atoms): 172 to 241 s each on one H200.", "single point with r²SCAN, then the RPA, in our DFT code, 2 runs (168 atoms): 96 to 102 s each on one H200."]}